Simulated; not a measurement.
{"formula": "Ni2SnAs", "space_group": "Pmmn", "property": "plasma frequency and Fermi velocity", "method": {"name": "r²SCAN", "program": "The DFT code and BoltzTraP2 26.3.1", "known_error": "In our tests on 28 metals, its plasma frequencies missed the measured ones by 13% in the median and were mostly too high, most of all in the magnets Fe and FeSn, at 1.7 and 2.6 times the measured."}, "notes": ["BoltzTraP2 interpolated the bands from 1859 irreducible k-points. The sums over the Fermi surface are at 300 K, without spin–orbit coupling. The plasma frequency is Drude's, unscreened. All electrons are taken to have one mean free path λ, which isn't calculated. Correlations that make electrons heavier are left out."], "values": {"plasma_frequency_eV": 5.65, "rms_fermi_velocity_1e5_m_per_s": 5.26, "resistivity_times_mean_free_path_1e-16_ohm_m2": 9.76, "lowest_plasma_frequency_eV": 5.1, "highest_plasma_frequency_eV": 6.32, "resistivity_times_mean_free_path_along_best_axis_1e-16_ohm_m2": 8.02, "resistivity_times_mean_free_path_along_worst_axis_1e-16_ohm_m2": 11.1}, "structure": {"origin_choice": 2, "cell": {"a": 3.749, "b": 5.052, "c": 6.507}, "sites": [["Ni", "4e", 0.25, 0.0033, 0.2199], ["Sn", "2a", 0.25, 0.25, 0.5796], ["As", "2b", 0.25, 0.75, 0.9113]], "relaxed_in": "r²SCAN", "starting_structure": "a guess, made by putting other elements into another crystal's structure, and relaxing or resizing it with learned potentials"}, "ground_state": {"method": "r²SCAN", "program": "dft", "energy_above_hull_meV_per_atom": 0, "magnetic_order": "none"}, "notes_on_the_results": {"notes": ["The plasma frequency is 6.32 eV along a, 5.47 along c and 5.10 along b, with a root mean square of 5.65. On their own k-mesh, these sums have 0.68 states per eV and atom at the Fermi level.", "The resistivity times λ is 8.02 × 10⁻¹⁶ Ω m² along a, 10.8 along c and 11.1 along b, with a harmonic mean of 9.76."]}, "run_times": {"this_property": ["r²SCAN single point with band energies (8 atoms, 360 k-points, bands at 117 k-points): 20 s on 4 vCPUs (AMD EPYC).", "r²SCAN single point with band energies, 7 runs (8 atoms, 360 k-points): from 10 s (bands at 280 k-points) to 24 s (bands at 693 k-points) on 16 vCPUs, summing to 99 s.", "BoltzTraP2, band interpolation and Boltzmann transport, 4 runs (8 atoms): from 13 s (7 bands, 117 irreducible k-points) to 34 s (8 bands, 1,859 irreducible k-points) on 4 vCPUs (AMD EPYC), summing to 74 s.", "Together these used 33 vCPU-minutes."]}}